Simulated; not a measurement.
{"formula": "CsRaP", "space_group": "Pnma", "property": "orbital make-up of the electronic states", "method": {"name": "r²SCAN+rVV10, with Löwdin's projections of the states", "program": "our DFT code", "known_error": "In our tests on 61 crystals, our DFT code and VASP agreed within 0.05 eV on a centre and 1 point on a share nine times in ten, but another choice of orbitals often changes a share by 10 to 60% of itself, and typically moves a centre by 0.1 eV, or by 0.3 for an early metal's d and 0.7 for a metal's p."}, "notes": ["Our DFT code projects the states on free atoms' orbitals, made orthogonal by Löwdin's method, and our own script averages over energy, so counts and shares are approximate.", "A shell's centre is the mean energy of the middle 80% of its filled states, over all its element's atoms, and its marks are the means around their 10% and 90% points. Its count includes its share of the bonds, so a formally empty shell has one too.", "Energies are from the valence-band top, and states are counted down to −17 eV. A shell may have gaps between its marks, so its centre is a mean and needn't be a level. Weight in a distant band can pull a mark far out, and the centre too.", "The shares of the highest filled and the lowest empty state are means over any states that are degenerate with them. Those within 0.3 eV can differ, since a flatter band nearby can outweigh that state.", "The empty d shell of Ra is projected on for the shares, and not for the counts.", "The empty d shell of Cs isn't projected on, so the other atoms' shares take in part of that weight.", "The d shell of Ra is wide enough to take in part of the neighbours' states, so its weight in the filled states can be too high.", "These states are calculated without spin–orbit coupling, which would split Cs 5p.", "The remaining notes are on the crystal's structure and ground state.", "Nearly all the compounds of Ra from which the hull is built are copies of like elements' compounds, so a missing competing phase is likelier than usual.", "The gap in r²SCAN+rVV10 is typically 20 to 30% too narrow, by our tests."], "caution": "Some of these results are doubtful; see the notes after them.", "values": {"filled_shells": {"Cs 5p": {"electrons_per_atom": 6.0, "centre_eV": -9.74, "lower_mark_eV": -10.0, "upper_mark_eV": -9.6}, "P 3p": {"electrons_per_atom": 4.9, "centre_eV": -0.71, "lower_mark_eV": -1.4, "upper_mark_eV": -0.3}}, "shares_within_0.3_eV_of_the_valence_band_top_percent": {"P 3p": 78, "Ra 6d": 11, "the rest": 11}, "shares_within_0.3_eV_of_the_conduction_band_bottom_percent": {"Ra 6d": 37, "P 3p": 4, "the rest": 59}, "shares_of_the_highest_filled_state_percent": {"P 3p": 87, "Ra 6d": 7, "the rest": 6}, "shares_of_the_lowest_empty_state_percent": {"Ra 6d": 4, "the rest": 96}}, "structure": {"cell": {"a": 9.135, "b": 5.518, "c": 9.559}, "sites": [["Cs", "4c", 0.0166, 0.25, 0.1676], ["Ra", "4c", 0.154, 0.25, 0.5845], ["P", "4c", 0.2955, 0.25, 0.899]], "relaxed_in": "r²SCAN+rVV10", "starting_structure": "a guess, made by putting other elements into another crystal's structure, with its cell estimated from like compounds, by learned potentials and a fit to DFT's volumes"}, "ground_state": {"method": "r²SCAN+rVV10", "program": "our DFT code", "energy_above_hull_meV_per_atom": 0, "magnetic_order": "none"}, "notes_on_the_results": {"notes": ["The highest energy at which Cs 5p holds most of the states is −9.51 eV, and the next band begins 1.10 eV above that.", "The rest of the states lies in shells that aren't named, such as most elements' outer s, or in no orbital, as between the atoms. At the conduction-band bottom it is so large that the named shells are a poor description. Most metals' empty p shells aren't projected on, so their neighbours' counts and shares take in part of that weight."]}, "run_times": {"this_property": ["Our DFT code, r²SCAN+rVV10 single point with density of states, 2 runs (12 atoms, 45 k-points, 360-point k-mesh for the density of states): 56 to 73 s each on 16 vCPUs (Intel Xeon).", "Of these, the runs added for the analysis of the shells (methods run: r²SCAN+rVV10) used 19 vCPU-minutes.", "Of these, the runs added for the analysis of the band edges (methods run: r²SCAN+rVV10) used 15 vCPU-minutes.", "A calculation may also rest on runs that weren't added for it."]}}